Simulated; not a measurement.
{"material": "F-43m CuI(110) on P4₂/mnm GeO₂(100)", "family": "junctions of semiconductors and insulators", "design": {"substrate": "GeO2", "film": "CuI", "fit": 1}, "method": "One abrupt interface between two stoichiometric slabs in vacuum, at 0 K, with the film strained to the substrate. Indices are on the axes of each space group's standard setting. Each crystal was relaxed beforehand in r²SCAN+rVV10 in VASP. The learned potential PET-MAD ranked its faces and endings, and with D3 chose the arrangement, and but for magnetic metals and some other magnets set the film's thinning and inner displacements and each slab's far face, which DFT holds as they are. r²SCAN+rVV10 in our DFT code (PAW, 480 eV, dipole correction) relaxed up to 6 Å on each side of the interface, and the same atoms of each slab alone, for up to three pairs of endings. The values are those of the pair with the highest work of separation less the cost of its two cuts, which is the potential's less what the bare slabs gain in DFT. Band edges are those of the unstrained bulk crystals in HSE06, plus any spin–orbit shift from r²SCAN in VASP, lined up by the atoms' potentials in each slab's middle, and followed to the interface along any field there.", "check_against_measurements": {"summary": "The valence offsets were compared with published measurements on 103 pairs, whatever face was measured, and the conduction offsets on 40, many of them derived from measured gaps. They were 0.91 and 0.93 eV off (root mean square). Half of the valence offsets were within 0.38 eV, but 19 missed by over 1 eV, and the worst by 3.9 eV. Sorted afterwards, those with a face that is said to be made neutral by a partly filled plane, or with a warning of a field, did no better than predicting no change, and those with a gap of over 6 eV were about 1.2 eV off. The work and the dipole are unchecked. About a fifth of the library was added after this comparison: most of its magnets, ordered alloys and semimetals, every crystal of over 24 atoms, and those with Pr, Nd or a noble gas.", "properties": {"valence offset": {"bar": "missed, with a mean error in a change of 0.92 eV, against a bar of 0.35 and 1.76 for predicting no change", "least_change_taken_as_resolved": "0.95 eV"}, "conduction offset": {"bar": "missed, with a mean error in a change of 0.70 eV, against a bar of 0.35 and 1.42 for predicting no change", "least_change_taken_as_resolved": "0.95 eV"}}}, "known_limit": "Our DFT code often warns that a k-mesh, which is shifted off Γ, lacks the crystal's symmetry. For 107 bulk crystals with that warning, the HSE06 gaps were within 0.1 eV of VASP's. Its effect on the slabs is untested.", "warnings": ["Nothing tests how far the two crystals would react in time, or whether this interface could be grown. Other faces, endings or oxygen contents can give very different values."], "caution": "Some of these results are doubtful; see the notes after them.", "substrate": {"formula": "GeO2", "space_group": "P4_2/mnm", "lattice_lengths_A": [4.4, 4.4, 2.875], "face": "(100)", "cells_in_the_ending": 1, "outer_planes_before_relaxing": "O, Ge at 0.9 Å, O at 1.7 Å, O at 2.2 Å", "on_the_relaxed_bare_face": "each element's outermost atom lies at a depth of 0.0 Å for O and 1.0 Å for Ge", "hse06_gap_eV": 3.75, "r2scan_rvv10_gap_without_spin_orbit_coupling_eV": 2.51, "spin_orbit_coupling_included": true, "bare_ionisation_energy_eV": 9.57, "bare_electron_affinity_eV": 5.82}, "film": {"formula": "CuI", "space_group": "F-43m", "lattice_lengths_A": [5.985, 5.985, 5.985], "face": "(110)", "cells_in_the_ending": 1, "outer_planes_before_relaxing": "CuI, CuI at 2.1 Å", "on_the_relaxed_bare_face": "each element's outermost atom lies at a depth of 0.0 Å for I and 1.2 Å for Cu", "note": "The lattice lengths are the unstrained crystal's, and the bare levels the strained film's.", "hse06_gap_eV": 2.56, "r2scan_rvv10_gap_without_spin_orbit_coupling_eV": 1.67, "spin_orbit_coupling_included": true, "bare_ionisation_energy_eV": 5.41, "bare_electron_affinity_eV": 2.86}, "fit": "1 cell of CuI(110) on 2 of GeO₂(100), with [1-10] along [010], in 25.3 Å² and 66 atoms; the film is strained by +4.0% and −3.9% in the plane and +0.5% along its normal", "values": {"valence_offset_eV": 3.4, "conduction_offset_eV": 2.2, "work_of_separation_J_per_m2": 0.37, "shortest_distance_across_A": 2.15, "interface_dipole_eV": -0.77, "alignment": "staggered (type II), with the lower conduction edge in GeO₂ and the higher valence edge in CuI"}, "standard_errors": {"valence_offset_eV": 0.2, "conduction_offset_eV": 0.2, "interface_dipole_eV": 0.2}, "definitions": {"valence_offset_eV": "The film's valence edge less the substrate's.", "conduction_offset_eV": "The film's conduction edge less the substrate's.", "work_of_separation_J_per_m2": "The energy to part the interface into two relaxed slabs, with the film still strained.", "shortest_distance_across_A": "The shortest distance between an atom of the substrate and one of the film.", "interface_dipole_eV": "How far joining raises the film's levels against the substrate's, from where a common vacuum level puts them.", "standard_errors": "Rough allowances for tied endings, a field in a slab, charge in r²SCAN's bands or a semimetal's gap on the k-mesh. They aren't statistical, and leave out the method's own error."}, "search": ["the learned potential PET-MAD, with D3's dispersion, relaxed 32 placings, and has a work of separation of 0.46 J/m² for this one", "GeO₂ ends, before relaxing and in one cell of its face, in O, Ge at 0.9 Å, O at 1.7 Å, O at 2.2 Å", "CuI ends, before relaxing and in one cell of its face, in CuI, CuI at 2.1 Å"], "other_endings": [], "bonding": "shortest distance across 2.15 Å (Cu–O, the film's atom first); contacts within 1.17 times their covalent radii and 0.7 Å of both atoms' shortest: Cu–O 4.0 per nm² at 2.15 Å", "structure": {"cell_A": [[0.0, 4.4, 0.0], [-5.751, 0.0, 0.0], [0.0, 0.0, 50.4]], "symbols": "O Ge O O Ge O O Ge O O Ge O O Ge O O Ge O O Ge O O Ge O O Ge O O Ge O O Ge O O Ge O O Ge O O Ge O O Ge O O Ge O Cu I Cu I Cu I Cu I Cu I Cu I Cu I Cu I Cu I", "substrate_atoms": 48, "positions_from_the_learned_potential_A": [[-2.88, 1.6, 6.89], [-1.44, 2.12, 7.86], [-2.88, 3.2, 8.63], [-1.44, 0.92, 9.24], [-2.88, 0.0, 10.06], [-1.44, 3.54, 10.9], [-2.88, 1.34, 11.41], [-1.44, 2.2, 12.26], [-2.88, 3.06, 13.12], [-1.44, 0.86, 13.61], [-2.88, 0.0, 14.46], [-1.44, 3.54, 15.32], [-2.88, 1.34, 15.81], [-1.44, 2.2, 16.66], [-2.88, 3.06, 17.52], [-1.44, 0.86, 18.01], [-2.88, 0.0, 18.86], [-1.44, 3.55, 19.74], [-2.88, 1.34, 20.25], [-1.44, 2.22, 21.05], [-2.88, 3.12, 21.91], [-1.44, 1.02, 22.5], [-2.86, 4.35, 23.26], [-1.42, 3.79, 24.23], [-0.0, 1.6, 6.89], [-4.31, 2.12, 7.86], [-5.75, 3.2, 8.63], [-4.31, 0.92, 9.24], [-5.75, 0.0, 10.06], [-4.31, 3.54, 10.9], [-0.0, 1.34, 11.41], [-4.31, 2.2, 12.26], [0.0, 3.06, 13.12], [-4.31, 0.86, 13.61], [0.0, 0.0, 14.46], [-4.31, 3.54, 15.32], [0.0, 1.34, 15.81], [-4.31, 2.2, 16.66], [0.0, 3.06, 17.52], [-4.31, 0.86, 18.01], [0.0, 0.0, 18.86], [-4.31, 3.55, 19.74], [-5.75, 1.34, 20.25], [-4.31, 2.21, 21.05], [-5.74, 3.12, 21.9], [-4.31, 1.01, 22.53], [-0.01, 4.35, 23.23], [-4.33, 3.8, 24.27], [-3.47, 3.77, 42.4], [-2.78, 1.57, 43.51], [-1.51, 1.57, 41.31], [-5.72, 3.77, 41.17], [-4.18, 3.76, 39.12], [-2.78, 1.56, 39.04], [-1.27, 1.55, 36.93], [-5.62, 3.75, 36.93], [-4.14, 3.75, 34.8], [-2.75, 1.55, 34.8], [-1.27, 1.55, 32.68], [-5.62, 3.75, 32.68], [-4.17, 3.76, 30.51], [-2.77, 1.56, 30.58], [-1.28, 1.55, 28.43], [-5.66, 3.76, 28.41], [-4.14, 3.78, 26.32], [-2.8, 1.59, 26.4]], "relaxed_positions_A": [[-2.88, 1.6, 6.89], [-1.44, 2.12, 7.86], [-2.88, 3.2, 8.63], [-1.44, 0.92, 9.24], [-2.88, 0.0, 10.06], [-1.44, 3.54, 10.9], [-2.88, 1.34, 11.41], [-1.44, 2.2, 12.26], [-2.88, 3.06, 13.12], [-1.44, 0.86, 13.61], [-2.88, 0.0, 14.46], [-1.44, 3.54, 15.32], [-2.88, 1.34, 15.81], [-1.44, 2.2, 16.66], [-2.88, 3.06, 17.52], [-1.44, 0.86, 18.01], [-2.88, 0.0, 18.86], [-1.44, 3.54, 19.71], [-2.87, 1.34, 20.23], [-1.44, 2.21, 21.07], [-2.88, 3.13, 21.9], [-1.43, 1.01, 22.49], [-2.86, 4.35, 23.29], [-1.41, 3.73, 24.19], [-0.0, 1.6, 6.89], [-4.31, 2.12, 7.86], [-5.75, 3.2, 8.63], [-4.31, 0.92, 9.24], [-5.75, 0.0, 10.06], [-4.31, 3.54, 10.9], [-0.0, 1.34, 11.41], [-4.31, 2.2, 12.26], [0.0, 3.06, 13.12], [-4.31, 0.86, 13.61], [0.0, 0.0, 14.46], [-4.31, 3.54, 15.32], [0.0, 1.34, 15.81], [-4.31, 2.2, 16.66], [0.0, 3.06, 17.52], [-4.31, 0.86, 18.01], [0.0, 0.0, 18.86], [-4.31, 3.54, 19.71], [-5.75, 1.34, 20.23], [-4.31, 2.2, 21.06], [-5.74, 3.12, 21.86], [-4.31, 0.99, 22.51], [-0.01, 4.33, 23.23], [-4.34, 3.77, 24.25], [-3.53, 3.77, 42.34], [-2.84, 1.57, 43.45], [-1.57, 1.56, 41.25], [-5.79, 3.76, 41.11], [-4.24, 3.75, 39.06], [-2.84, 1.56, 38.98], [-1.33, 1.55, 36.87], [-5.69, 3.75, 36.87], [-4.21, 3.75, 34.74], [-2.81, 1.55, 34.74], [-1.33, 1.55, 32.62], [-5.69, 3.75, 32.62], [-4.21, 3.75, 30.47], [-2.82, 1.55, 30.5], [-1.31, 1.53, 28.4], [-5.7, 3.73, 28.34], [-4.08, 3.72, 26.38], [-2.77, 1.54, 26.27]], "largest_force_eV_per_A": 0.028}, "notes_on_the_results": {"warnings": ["In r²SCAN's narrower gaps the two crystals' bands overlap, so charge that passes between them may make the offsets too small.", "Alone, the slab of CuI has rearranged, moving an atom of Cu by 1.2 Å. Its bare levels are that slab's, and the work is measured against it."]}, "run_times": ["structure search with the learned potential PET-MAD and D3 (66 atoms): 233 s on 16 vCPUs (AMD EPYC).", "r²SCAN+rVV10 potentials and edges of a bulk crystal in our DFT code, 2 runs (2 to 6 atoms): 4 to 13 s each on 16 vCPUs (AMD EPYC, Intel Xeon).", "HSE06 band edges of a bulk crystal in our DFT code, 2 runs (2 to 6 atoms): 5 to 7 s each on 16 vCPUs (AMD EPYC).", "r²SCAN+rVV10 relaxation of a slab in our DFT code, 3 runs (18 to 66 atoms): 18 to 531 s each on 16 vCPUs (AMD EPYC, Intel Xeon).", "r²SCAN+rVV10 single point of a slab in our DFT code, 3 runs (18 to 66 atoms): 29 to 124 s each on 16 vCPUs (Intel Xeon)."]}